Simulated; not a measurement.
{"material": "amorphous Si₆₃Ta₂₆Al₁₁ oxynitride with 39% N", "family": "silicate, aluminate and oxynitride glasses", "design": {"Al": 11, "Mg": 0, "Sr": 0, "La": 0, "Y": 0, "Sc": 0, "Ta": 26, "Ti": 0, "nitrogen": 39}, "nominal_atomic_percent": {"Si": 23.02, "Ta": 9.5, "Al": 4.02, "O": 38.71, "N": 24.75}, "method": "One small cell of this glass, which a learned potential quenched from the melt. r²SCAN in the DFT code relaxed the atoms without spin, in a cell whose volume the potential had set, and HSE06 was run on the result. A gap lies between a cell's highest filled and lowest empty levels at Γ, so tail and defect states count. The formation energy is from the elements' crystals and O₂ and N₂ molecules, with no correction. The quench is many orders of magnitude faster than any real melt's, and the glass has no hydrogen or pores, so a deposited film may be denser or lighter. This composition may crystallise, unmix or lose nitrogen when it is really melted.", "check_against_measurements": "None of these values has been checked against measurements.", "atoms_in_the_cell": {"Al": 3, "N": 21, "O": 31, "Si": 19, "Ta": 8}, "shows_crystalline_order": false, "formation_energy_ev_per_atom": -2.06, "r2scan_gap_ev": 2.789, "hse06_gap_ev": 3.67, "relaxation": {"converged": true, "steps": 9, "energy_change_ev": -0.294, "largest_force_left_ev_per_angstrom": 0.024}, "structure_from_the_learned_potential": {"cubic_cell_side_angstrom": 10.345, "positions_angstrom": {"Al": [[8.836, 3.869, 6.916], [3.225, 8.252, 1.929], [8.494, 6.019, 8.373]], "N": [[2.682, 9.384, 8.732], [0.623, 0.765, 2.635], [2.344, 1.034, 0.403], [6.981, 3.033, 0.384], [5.008, 5.317, 5.812], [9.121, 4.803, 9.706], [7.993, 0.966, 5.477], [2.448, 5.664, 2.781], [8.383, 2.403, 8.236], [1.329, 8.256, 2.485], [4.84, 4.454, 9.004], [4.034, 7.019, 0.779], [10.005, 2.167, 0.067], [4.004, 3.846, 3.609], [1.612, 3.007, 2.24], [1.857, 2.3, 5.016], [1.909, 1.753, 8.052], [1.694, 5.141, 10.019], [4.245, 0.633, 4.464], [4.378, 9.745, 1.729], [10.113, 10.035, 8.514]], "O": [[5.509, 8.434, 8.152], [6.506, 8.084, 1.469], [7.205, 10.322, 7.92], [4.953, 1.948, 1.623], [3.806, 8.904, 6.415], [3.95, 7.968, 3.594], [6.661, 9.589, 3.63], [6.33, 5.582, 0.566], [4.067, 4.204, 0.968], [9.703, 2.697, 3.931], [1.456, 9.683, 4.717], [3.315, 6.922, 8.253], [7.959, 7.649, 8.272], [6.049, 2.275, 6.915], [10.331, 7.145, 9.607], [7.374, 8.715, 5.95], [4.416, 0.915, 9.552], [7.919, 3.601, 5.452], [0.194, 6.284, 4.201], [9.594, 5.53, 6.974], [7.218, 2.334, 3.12], [3.648, 2.989, 6.685], [6.94, 0.368, 1.337], [2.625, 6.668, 5.339], [0.745, 7.774, 6.909], [1.719, 4.567, 6.657], [0.055, 2.808, 6.884], [9.296, 9.319, 3.97], [7.31, 4.842, 7.675], [10.313, 5.96, 1.616], [5.518, 6.148, 2.969]], "Si": [[2.935, 4.117, 2.271], [5.607, 6.737, 1.451], [7.39, 1.373, 7.13], [0.128, 5.635, 0.024], [0.994, 1.729, 1.197], [5.635, 4.16, 0.159], [1.785, 2.902, 6.696], [4.043, 0.811, 0.853], [6.607, 1.927, 1.664], [8.191, 2.379, 4.449], [2.828, 0.746, 9.091], [7.867, 9.712, 4.734], [0.492, 9.548, 3.354], [0.984, 6.544, 2.751], [0.863, 2.205, 3.625], [7.023, 8.734, 7.57], [8.548, 3.191, 9.9], [6.084, 9.523, 2.095], [3.908, 8.425, 7.966]], "Ta": [[4.09, 5.85, 4.21], [3.805, 2.417, 4.88], [0.83, 8.532, 8.596], [3.407, 5.728, 9.764], [10.283, 1.554, 8.519], [0.919, 6.129, 5.945], [5.562, 4.154, 7.184], [3.324, 9.372, 4.715]]}}, "structure_relaxed_by_dft": {"cubic_cell_side_angstrom": 10.345, "positions_angstrom": {"Al": [[8.868, 3.871, 6.877], [3.211, 8.285, 1.919], [8.493, 6.011, 8.331]], "N": [[2.7, 9.421, 8.766], [0.627, 0.773, 2.631], [2.354, 1.065, 0.405], [7.005, 3.038, 0.386], [4.963, 5.163, 5.809], [9.13, 4.829, 9.689], [7.969, 0.945, 5.466], [2.466, 5.709, 2.785], [8.393, 2.406, 8.2], [1.306, 8.269, 2.461], [4.837, 4.418, 8.995], [4.0, 7.042, 0.767], [10.015, 2.185, 0.046], [3.935, 3.846, 3.612], [1.591, 3.028, 2.226], [1.879, 2.33, 5.014], [1.866, 1.779, 8.074], [1.709, 5.109, 10.059], [4.129, 0.616, 4.429], [4.403, 9.748, 1.651], [10.153, 10.013, 8.598]], "O": [[5.521, 8.353, 8.194], [6.504, 8.057, 1.472], [7.184, 10.305, 7.917], [4.983, 1.966, 1.617], [3.849, 8.93, 6.485], [3.952, 8.02, 3.585], [6.664, 9.593, 3.601], [6.299, 5.583, 0.553], [4.067, 4.23, 0.969], [9.721, 2.67, 3.983], [1.436, 9.689, 4.713], [3.197, 6.975, 8.288], [7.981, 7.649, 8.26], [6.019, 2.217, 6.888], [0.076, 7.145, 9.62], [7.337, 8.688, 5.939], [4.417, 0.975, 9.531], [7.891, 3.577, 5.453], [0.242, 6.286, 4.229], [9.608, 5.53, 6.955], [7.251, 2.307, 3.104], [3.615, 2.941, 6.727], [6.964, 0.358, 1.308], [2.658, 6.725, 5.332], [0.741, 7.833, 6.882], [1.742, 4.588, 6.634], [0.064, 2.818, 6.888], [9.286, 9.318, 3.967], [7.298, 4.825, 7.666], [10.31, 5.939, 1.639], [5.49, 6.121, 2.957]], "Si": [[2.907, 4.152, 2.26], [5.575, 6.734, 1.444], [7.384, 1.347, 7.114], [0.14, 5.647, 0.045], [1.002, 1.74, 1.201], [5.626, 4.147, 0.164], [1.792, 2.917, 6.698], [4.062, 0.836, 0.833], [6.632, 1.909, 1.649], [8.198, 2.364, 4.449], [2.83, 0.794, 9.093], [7.847, 9.686, 4.729], [0.479, 9.552, 3.347], [0.986, 6.564, 2.751], [0.881, 2.209, 3.624], [7.014, 8.717, 7.565], [8.571, 3.209, 9.89], [6.096, 9.513, 2.06], [3.914, 8.425, 8.019]], "Ta": [[4.087, 5.834, 4.22], [3.84, 2.429, 4.905], [0.89, 8.531, 8.594], [3.405, 5.718, 9.783], [10.279, 1.539, 8.519], [0.965, 6.169, 5.963], [5.571, 4.092, 7.214], [3.289, 9.342, 4.787]]}}, "run_times": ["a learned potential's quench at 7 K/ps in LAMMPS, 4 melts to a run, 4 runs (397 to 402 atoms): 3,692 to 4,019 s each on 4 vCPUs (AMD EPYC).", "a learned potential's quench of 6 small cells in LAMMPS (82 atoms): 225 s on 4 vCPUs (AMD EPYC).", "r²SCAN relaxation, 6 runs (77 to 82 atoms): 32 to 87 s each on 16 vCPUs (Intel Xeon).", "r²SCAN single point, 6 runs (77 to 82 atoms): 9 to 14 s each on 16 vCPUs (Intel Xeon).", "HSE06 single point, 6 runs (77 to 82 atoms): 16 to 30 s each on 16 vCPUs (AMD EPYC, Intel Xeon)."]}